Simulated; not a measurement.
{"formula": "KSr3PtO6", "space_group": "R-3c", "property": "magnetic ordering temperature, exchange couplings and magnons", "method": {"name": "r²SCAN linear response, with a classical Monte Carlo", "program": "The DFT code and UppASD 6.0.2"}, "notes": ["These values belong to the calculated collinear order, which may well not be the real one, and another order would have others.", "The spins are turned slightly, with all the electrons free to relax, and the energy is mapped on E = −Σ J e·e over pairs of unit vectors, so a positive J favours parallel spins.", "The Curie–Weiss temperature is much rougher than an ordering temperature, and can have the wrong sign where couplings compete.", "A coupling's neighbours are the number of such pairs that an atom of its first site has, on average.", "The values leave out spin–orbit coupling.", "The remaining notes are on the crystal's structure and ground state.", "Without a U, r²SCAN can turn an insulating oxide or halide with moments into a metal.", "The magnetic orders were compared without spin–orbit coupling, which is strong on Pt, and can change which is lowest.", "r²SCAN can give a metal moments that are too large, or that the real one lacks, and can choose the wrong order."], "caution": "Some of these results are doubtful; see the notes after them.", "structure": {"cell": {"a": 9.587, "c": 12.313}, "sites": [["K", "6a", 0, 0, 0.25], ["Sr", "18e", 0.3627, 0, 0.25], ["Pt", "6b", 0, 0, 0], ["O", "36f", 0.0272, 0.1869, 0.4083]], "relaxed_in": "r²SCAN", "starting_structure": "a guess, made by putting other elements into another crystal's structure, and relaxing or resizing it with learned potentials"}, "values": {"curie_temperature_K": 125, "mean_field_temperature_K": 175, "curie_weiss_temperature_K": 175, "model_keeps_the_order": true, "magnon_bandwidth_meV": 180, "spin_wave_stiffness_meV_Å2": 411, "exchange_stiffness_pJ_per_m": 1.0, "mean_spins_with_what_they_induce_μB": {"Pt": 1.0}, "chief_couplings": [{"pair": "Pt–Pt", "distance_Å": 5.9, "neighbours": 6, "J_meV": 7.33}, {"pair": "Pt–Pt", "distance_Å": 6.16, "neighbours": 2, "J_meV": 1.35}, {"pair": "Pt–Pt", "distance_Å": 6.89, "neighbours": 6, "J_meV": 0.41}, {"pair": "Pt–Pt", "distance_Å": 9.59, "neighbours": 6, "J_meV": -0.33}]}, "ground_state": {"method": "r²SCAN", "program": "dft", "energy_above_hull_meV_per_atom": 7, "magnetic_order": "ferromagnetic"}, "notes_on_the_results": {"notes": ["An oxide or a halide without a gap is often a false metal, whose couplings can be far from the real crystal's.", "In this calculation it is a metal. The moment on O (0.10 μB) counts as induced, and not as a spin. Induced moments are by Hirshfeld's partitioning.", "All of one atom's couplings add up to: Pt +45.2 meV. The model fades them out between 12 and 24 Å, and each sum is of the faded ones, though the chief couplings are given whole.", "In the model this order is stable against every small turn, so no spiral, canting or other order lies lower.", "Moments this small change their size as they turn, which the model leaves out, so the temperatures may be wrong by a factor of two or more.", "The magnons are from linear spin-wave theory without anisotropy. Their stiffness is the geometric mean of three principal values that run from 230 to 550 meV Å². The higher magnons would be broadened by the electrons' spin flips. The model holds these small moments at a fixed size, so its magnons may be far off.", "The response is on a k-mesh of 343 points, with a smearing of 0.1 eV.", "A metal's distant couplings converge slowly. In our test on 142 metals of up to 16 atoms, by the force theorem, a k-mesh 1.5 times as fine, with the couplings faded out by 36 Å, changed the mean-field temperature by a median 1%. It changed those stiffnesses and magnon speeds that we would give as values by a median 3%, and one in ten by over 14%, and it reversed the order's stability against small turns in 9 of the metals.", "The remaining notes are on the crystal's structure and ground state.", "The Pt ions lie on a symmetry axis and, by a rough count from the net moment, may have their d level partly filled. Uniform strains that split it led to no clearly lower state, but no run started from a Jahn–Teller distortion that alternates from ion to ion. So r²SCAN could have missed a gap that needs such a distortion, or an order of the orbitals or charges.", "The ground state's Fermi level lies about 0.2 eV below a gap of about 2.5 eV, with 2 holes between them for every 22 atoms."]}, "run_times": {"this_property": ["r²SCAN single point (22 atoms, 54 k-points, spin-polarised, light settings): 32 s on 4 vCPUs (Intel Xeon).", "r²SCAN single point with exchange couplings (22 atoms, 7×7×7 k-mesh, spin-polarised): 8.9 min on 16 vCPUs (Intel Xeon).", "UppASD, classical Heisenberg Monte Carlo temperature scan with the model's ground state and spin waves (2 spins and 336 couplings per cell, supercells of some thousands of spins): 2.3 min on 2 vCPUs (Intel Xeon).", "Together these used 2.5 vCPU-hours."]}}